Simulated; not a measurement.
{"material": "Pbcn MgNb₂O₆(110) on Imm2 SrSi₆N₈(010)", "family": "junctions of semiconductors and insulators", "design": {"substrate": "SrSi6N8", "film": "MgNb2O6", "fit": 1}, "method": "One abrupt interface between two stoichiometric slabs in vacuum, at 0 K, with the film strained to the substrate. Indices are on the axes of each space group's standard setting. Each crystal was relaxed beforehand in r²SCAN+rVV10 in VASP. The learned potential PET-MAD ranked its faces and endings, and with D3 chose the arrangement, and but for magnetic metals and some other magnets set the film's thinning and inner displacements and each slab's far face, which DFT holds as they are. r²SCAN+rVV10 in our DFT code (PAW, 480 eV, dipole correction) relaxed up to 6 Å on each side of the interface, and the same atoms of each slab alone, for up to three pairs of endings. The values are those of the pair with the highest work of separation less the cost of its two cuts, which is the potential's less what the bare slabs gain in DFT. Band edges are those of the unstrained bulk crystals in HSE06, plus any spin–orbit shift from r²SCAN in VASP, lined up by the atoms' potentials in each slab's middle, and followed to the interface along any field there.", "check_against_measurements": {"summary": "The valence offsets were compared with published measurements on 103 pairs, whatever face was measured, and the conduction offsets on 40, many of them derived from measured gaps. They were 0.91 and 0.93 eV off (root mean square). Half of the valence offsets were within 0.38 eV, but 19 missed by over 1 eV, and the worst by 3.9 eV. Sorted afterwards, those with a face that is said to be made neutral by a partly filled plane, or with a warning of a field, did no better than predicting no change, and those with a gap of over 6 eV were about 1.2 eV off. The work and the dipole are unchecked. About a fifth of the library was added after this comparison: most of its magnets, ordered alloys and semimetals, every crystal of over 24 atoms, and those with Pr, Nd or a noble gas.", "properties": {"valence offset": {"bar": "missed, with a mean error in a change of 0.92 eV, against a bar of 0.35 and 1.76 for predicting no change", "least_change_taken_as_resolved": "0.95 eV"}, "conduction offset": {"bar": "missed, with a mean error in a change of 0.70 eV, against a bar of 0.35 and 1.42 for predicting no change", "least_change_taken_as_resolved": "0.95 eV"}}}, "known_limit": "Our DFT code often warns that a k-mesh, which is shifted off Γ, lacks the crystal's symmetry. For 107 bulk crystals with that warning, the HSE06 gaps were within 0.1 eV of VASP's. Its effect on the slabs is untested.", "warnings": ["Only those faces of MgNb₂O₆ that have small cells were tried, so it may have one of lower energy.", "Nothing tests how far the two crystals would react in time, or whether this interface could be grown. Other faces, endings or oxygen contents can give very different values."], "caution": "Some of these results are doubtful; see the notes after them.", "substrate": {"formula": "SrSi6N8", "space_group": "Imm2", "lattice_lengths_A": [7.863, 9.268, 4.807], "face": "(010)", "cells_in_the_ending": 1, "outer_planes_before_relaxing": "N₃, Si₂ at 0.3 Å, Si at 0.7 Å, SrN₂ at 1.8 Å", "on_the_relaxed_bare_face": "each element's outermost atom lies at a depth of 0.0 Å for N, 0.5 Å for Si and 1.6 Å for Sr", "hse06_gap_eV": 4.44, "r2scan_rvv10_gap_without_spin_orbit_coupling_eV": 3.67, "spin_orbit_coupling_included": true, "bare_ionisation_energy_eV": 6.8, "bare_electron_affinity_eV": 2.36}, "film": {"formula": "MgNb2O6", "space_group": "Pbcn", "lattice_lengths_A": [14.157, 5.684, 5.014], "face": "(110)", "cells_in_the_ending": 1, "outer_planes_before_relaxing": "O₂, Mg₂Nb₂O₂ at 0.6 Å, O₂ at 0.8 Å, O₂ at 1.4 Å", "on_the_relaxed_bare_face": "each element's outermost atom lies at a depth of 0.0 Å for O, 0.9 Å for Nb and 1.0 Å for Mg", "note": "The lattice lengths are the unstrained crystal's, and the bare levels the strained film's.", "hse06_gap_eV": 5.18, "r2scan_rvv10_gap_without_spin_orbit_coupling_eV": 4.09, "spin_orbit_coupling_included": true, "bare_ionisation_energy_eV": 8.34, "bare_electron_affinity_eV": 3.16}, "fit": "1 cell of MgNb₂O₆(110) on 2 of SrSi₆N₈(010), with [001] along [001], in 75.6 Å² and 264 atoms; the film is strained by +3.1% and −4.1% in the plane and +0.5% along its normal", "values": {"valence_offset_eV": -1.86, "conduction_offset_eV": -1.12, "work_of_separation_J_per_m2": 1.51, "shortest_distance_across_A": 1.66, "interface_dipole_eV": -0.32, "alignment": "staggered (type II), with the lower conduction edge in MgNb₂O₆ and the higher valence edge in SrSi₆N₈"}, "standard_errors": {}, "definitions": {"valence_offset_eV": "The film's valence edge less the substrate's.", "conduction_offset_eV": "The film's conduction edge less the substrate's.", "work_of_separation_J_per_m2": "The energy to part the interface into two relaxed slabs, with the film still strained.", "shortest_distance_across_A": "The shortest distance between an atom of the substrate and one of the film.", "interface_dipole_eV": "How far joining raises the film's levels against the substrate's, from where a common vacuum level puts them."}, "search": ["the learned potential PET-MAD, with D3's dispersion, relaxed 32 placings, and has a work of separation of 1.53 J/m² for this one", "SrSi₆N₈ ends, before relaxing and in one cell of its face, in N₃, Si₂ at 0.3 Å, Si at 0.7 Å, SrN₂ at 1.8 Å", "MgNb₂O₆ ends, before relaxing and in one cell of its face, in O₂, Mg₂Nb₂O₂ at 0.6 Å, O₂ at 0.8 Å, O₂ at 1.4 Å"], "other_endings": [], "bonding": "shortest distance across 1.66 Å (O–Si, the film's atom first); contacts within 1.17 times their covalent radii and 0.7 Å of both atoms' shortest: O–Si 2.6 per nm² at 1.66–1.68 Å, Nb–N 2.6 per nm² at 1.99–2.02 Å", "structure": {"cell_A": [[4.807, 0.0, 0.0], [0.0, 15.726, 0.0], [0.0, 0.0, 53.76]], "symbols": "N N N Si Si Si Sr N N Si Si Si N N N N N N Si Si Si Sr N N Si Si Si N N N N N N Si Si Si Sr N N Si Si Si N N N N N N Si Si Si Sr N N Si Si Si N N N N N N Si Si Si Sr N N Si Si Si N N N N N N Si Si Si Sr N N Si Si Si N N N N N N Si Si Si Sr N N Si Si Si N N N N N N Si Si Si Sr N N Si Si Si N N N O O O O Nb Nb Mg Mg O O O O O O Nb Nb O O O O Nb Nb O O O O O O Mg Mg Nb Nb O O O O O O O O Nb Nb Mg Mg O O O O O O Nb Nb O O O O Nb Nb O O O O O O Mg Mg Nb Nb O O O O O O O O Nb Nb Mg Mg O O O O O O Nb Nb O O O O Nb Nb O O O O O O Mg Mg Nb Nb O O O O O O O O Nb Nb Mg Mg O O O O O O Nb Nb O O O O Nb Nb O O O O O O Mg Mg Nb Nb O O O O", "substrate_atoms": 120, "positions_from_the_learned_potential_A": [[2.94, 1.52, 7.05], [2.94, 6.35, 7.05], [0.57, 0.0, 7.13], [4.49, 1.42, 7.55], [4.49, 6.45, 7.55], [2.27, 0.0, 7.52], [2.42, 3.94, 8.69], [0.28, 5.53, 8.78], [0.28, 2.34, 8.78], [2.31, 0.0, 9.93], [4.75, 6.26, 10.29], [4.75, 1.61, 10.29], [0.64, 0.0, 10.46], [3.05, 6.43, 10.61], [3.05, 1.43, 10.61], [0.65, 5.36, 11.59], [0.65, 2.5, 11.59], [3.06, 3.93, 11.71], [2.36, 5.53, 11.93], [2.36, 2.34, 11.93], [4.72, 3.93, 12.23], [4.81, 0.0, 13.41], [2.67, 1.64, 13.41], [2.67, 6.23, 13.41], [4.72, 3.93, 14.59], [2.35, 2.33, 14.9], [2.35, 5.53, 14.9], [3.05, 3.93, 15.11], [0.65, 2.5, 15.24], [0.65, 5.36, 15.24], [3.05, 1.43, 16.22], [3.05, 6.43, 16.22], [0.65, 0.0, 16.34], [4.75, 1.6, 16.56], [4.75, 6.26, 16.56], [2.31, 0.0, 16.87], [2.4, 3.93, 18.05], [0.27, 5.57, 18.05], [0.27, 2.29, 18.05], [2.31, 0.0, 19.22], [4.77, 6.27, 19.54], [4.78, 1.59, 19.52], [0.65, 15.72, 19.73], [3.08, 6.47, 19.93], [3.07, 1.45, 19.79], [0.7, 5.38, 20.85], [0.72, 2.51, 20.81], [3.11, 3.94, 20.99], [2.39, 5.55, 21.25], [2.42, 2.32, 21.12], [4.79, 3.94, 21.47], [0.06, 15.69, 22.9], [2.89, 1.54, 22.55], [2.68, 6.18, 22.78], [0.1, 3.72, 23.8], [2.34, 2.43, 23.82], [2.53, 5.42, 24.28], [3.23, 3.81, 24.21], [0.78, 2.23, 24.26], [0.88, 5.04, 24.69], [2.94, 9.38, 7.05], [2.94, 14.21, 7.05], [0.57, 7.87, 7.13], [4.49, 9.28, 7.55], [4.49, 14.31, 7.55], [2.27, 7.86, 7.52], [2.42, 11.8, 8.69], [0.28, 13.4, 8.78], [0.28, 10.2, 8.78], [2.31, 7.86, 9.93], [4.75, 14.12, 10.29], [4.75, 9.47, 10.29], [0.64, 7.86, 10.46], [3.05, 14.29, 10.61], [3.05, 9.29, 10.61], [0.65, 13.22, 11.59], [0.65, 10.37, 11.59], [3.06, 11.79, 11.71], [2.36, 13.39, 11.93], [2.36, 10.2, 11.93], [4.72, 11.79, 12.23], [4.81, 7.86, 13.41], [2.67, 9.5, 13.41], [2.67, 14.09, 13.41], [4.72, 11.79, 14.59], [2.35, 10.19, 14.9], [2.35, 13.39, 14.9], [3.05, 11.79, 15.11], [0.65, 10.36, 15.24], [0.65, 13.23, 15.24], [3.05, 9.29, 16.22], [3.05, 14.3, 16.22], [0.65, 7.86, 16.34], [4.75, 9.46, 16.56], [4.75, 14.13, 16.56], [2.31, 7.86, 16.87], [2.4, 11.79, 18.05], [0.27, 13.43, 18.05], [0.27, 10.16, 18.05], [2.31, 7.86, 19.22], [4.73, 14.14, 19.53], [4.73, 9.45, 19.52], [0.65, 7.87, 19.73], [3.03, 14.32, 19.92], [3.03, 9.32, 19.83], [0.59, 13.23, 20.84], [0.6, 10.38, 20.81], [2.97, 11.81, 20.94], [2.28, 13.42, 21.22], [2.29, 10.19, 21.13], [4.64, 11.8, 21.44], [4.72, 7.9, 22.81], [2.58, 9.42, 22.62], [2.46, 14.1, 22.76], [4.43, 11.6, 23.76], [1.91, 10.32, 23.83], [2.01, 13.33, 24.18], [2.76, 11.72, 24.21], [0.33, 10.12, 24.21], [0.32, 12.99, 24.5], [1.68, 8.75, 46.71], [3.68, 0.89, 46.71], [1.21, 11.55, 45.92], [4.15, 3.69, 45.91], [2.37, 10.12, 45.77], [2.99, 2.26, 45.77], [0.33, 0.06, 45.68], [0.22, 7.92, 45.68], [1.8, 14.5, 45.81], [3.55, 6.63, 45.81], [4.19, 9.69, 45.36], [1.17, 1.83, 45.36], [1.88, 4.29, 44.84], [3.48, 12.15, 44.84], [2.58, 13.83, 44.37], [2.78, 5.96, 44.37], [4.21, 14.81, 44.21], [1.15, 6.95, 44.21], [3.64, 1.97, 44.03], [1.72, 9.83, 44.03], [0.37, 3.36, 44.08], [0.18, 11.23, 44.08], [1.1, 12.79, 43.43], [4.27, 4.93, 43.43], [3.57, 7.44, 43.13], [1.79, 15.31, 43.13], [1.07, 2.58, 42.58], [4.29, 10.44, 42.58], [2.65, 1.34, 42.36], [2.71, 9.2, 42.36], [0.32, 6.75, 42.27], [0.23, 14.62, 42.27], [1.87, 5.46, 42.21], [3.5, 13.32, 42.21], [1.06, 8.27, 41.65], [4.3, 0.41, 41.65], [1.92, 10.89, 41.32], [3.44, 3.03, 41.31], [1.12, 13.74, 40.78], [4.24, 5.88, 40.78], [2.67, 12.41, 40.71], [2.69, 4.55, 40.71], [0.28, 2.1, 40.6], [0.27, 9.97, 40.6], [1.9, 0.9, 40.49], [3.46, 8.76, 40.49], [4.27, 11.77, 39.91], [1.1, 3.91, 39.92], [1.83, 6.42, 39.53], [3.53, 14.28, 39.53], [2.68, 0.22, 39.01], [2.68, 8.09, 39.01], [4.27, 1.29, 38.89], [1.09, 9.15, 38.89], [3.5, 4.35, 38.81], [1.86, 12.21, 38.81], [0.28, 5.41, 38.69], [0.28, 13.27, 38.69], [1.13, 14.95, 38.18], [4.23, 7.08, 38.18], [3.5, 9.59, 37.79], [1.86, 1.73, 37.79], [1.05, 4.73, 37.22], [4.31, 12.6, 37.22], [2.67, 3.53, 37.1], [2.69, 11.39, 37.1], [0.29, 8.95, 36.99], [0.27, 1.09, 36.99], [1.83, 7.61, 36.92], [3.53, 15.48, 36.92], [1.05, 10.46, 36.37], [4.31, 2.59, 36.37], [1.91, 13.08, 36.03], [3.45, 5.22, 36.03], [1.12, 0.2, 35.48], [4.24, 8.07, 35.48], [2.67, 14.59, 35.41], [2.69, 6.73, 35.41], [0.28, 4.29, 35.3], [0.27, 12.15, 35.3], [1.9, 3.08, 35.19], [3.46, 10.94, 35.19], [4.27, 13.95, 34.61], [1.1, 6.09, 34.61], [1.83, 8.6, 34.22], [3.53, 0.73, 34.22], [2.68, 2.41, 33.71], [2.68, 10.27, 33.71], [4.27, 3.47, 33.59], [1.09, 11.33, 33.59], [3.5, 6.53, 33.51], [1.86, 14.39, 33.51], [0.28, 7.59, 33.39], [0.28, 15.46, 33.39], [1.13, 1.4, 32.88], [4.23, 9.26, 32.87], [3.5, 11.77, 32.49], [1.86, 3.91, 32.49], [1.05, 6.91, 31.91], [4.31, 14.78, 31.91], [2.67, 5.71, 31.8], [2.69, 13.57, 31.8], [0.29, 11.13, 31.69], [0.27, 3.27, 31.69], [1.83, 9.79, 31.62], [3.53, 1.94, 31.62], [1.07, 12.62, 31.03], [4.28, 4.76, 31.03], [1.87, 15.26, 30.7], [3.5, 7.39, 30.71], [1.05, 2.34, 30.18], [4.32, 10.21, 30.17], [2.58, 1.1, 30.16], [2.79, 8.96, 30.17], [0.29, 6.46, 29.95], [0.27, 14.34, 29.96], [1.83, 5.17, 29.96], [3.54, 13.04, 29.95], [4.04, 0.31, 29.13], [1.31, 8.18, 29.18], [1.93, 10.66, 29.07], [3.44, 2.79, 29.09], [2.55, 4.41, 28.49], [2.83, 12.26, 28.47], [3.89, 5.84, 28.19], [1.47, 13.69, 28.19], [3.74, 8.74, 28.13], [1.62, 0.89, 28.13], [0.58, 9.64, 27.89], [4.79, 1.81, 27.87], [1.11, 3.5, 27.53], [4.29, 11.34, 27.52], [3.84, 13.69, 27.32], [1.5, 5.87, 27.36], [1.32, 8.73, 26.55], [4.07, 0.9, 26.51], [2.69, 7.39, 27.14], [2.72, 15.29, 27.15], [0.56, 12.93, 26.53], [0.03, 5.06, 26.51], [1.72, 11.51, 26.76], [3.69, 3.63, 26.81], [2.05, 14.22, 25.58], [3.35, 6.23, 25.49]], "relaxed_positions_A": [[2.94, 1.52, 7.05], [2.94, 6.35, 7.05], [0.57, 0.0, 7.13], [4.49, 1.42, 7.55], [4.49, 6.45, 7.55], [2.27, 0.0, 7.52], [2.42, 3.94, 8.69], [0.28, 5.53, 8.78], [0.28, 2.34, 8.78], [2.31, 0.0, 9.93], [4.75, 6.26, 10.29], [4.75, 1.61, 10.29], [0.64, 0.0, 10.46], [3.05, 6.43, 10.61], [3.05, 1.43, 10.61], [0.65, 5.36, 11.59], [0.65, 2.5, 11.59], [3.06, 3.93, 11.71], [2.36, 5.53, 11.93], [2.36, 2.34, 11.93], [4.72, 3.93, 12.23], [4.81, 0.0, 13.41], [2.67, 1.64, 13.41], [2.67, 6.23, 13.41], [4.72, 3.93, 14.59], [2.35, 2.33, 14.9], [2.35, 5.53, 14.9], [3.05, 3.93, 15.11], [0.65, 2.5, 15.24], [0.65, 5.36, 15.24], [3.05, 1.43, 16.22], [3.05, 6.43, 16.22], [0.65, 0.0, 16.34], [4.75, 1.6, 16.56], [4.75, 6.26, 16.56], [2.31, 0.0, 16.87], [2.4, 3.93, 18.05], [0.27, 5.57, 18.05], [0.27, 2.29, 18.05], [2.31, 0.0, 19.22], [4.77, 6.27, 19.55], [4.78, 1.6, 19.52], [0.65, 15.72, 19.75], [3.08, 6.47, 19.94], [3.07, 1.46, 19.8], [0.7, 5.38, 20.86], [0.71, 2.51, 20.82], [3.11, 3.94, 21.01], [2.39, 5.55, 21.27], [2.42, 2.32, 21.13], [4.79, 3.94, 21.49], [0.1, 15.73, 22.79], [2.88, 1.54, 22.56], [2.7, 6.19, 22.8], [0.12, 3.72, 23.82], [2.35, 2.42, 23.85], [2.54, 5.42, 24.29], [3.24, 3.81, 24.23], [0.79, 2.23, 24.29], [0.89, 5.04, 24.71], [2.94, 9.38, 7.05], [2.94, 14.21, 7.05], [0.57, 7.87, 7.13], [4.49, 9.28, 7.55], [4.49, 14.31, 7.55], [2.27, 7.86, 7.52], [2.42, 11.8, 8.69], [0.28, 13.4, 8.78], [0.28, 10.2, 8.78], [2.31, 7.86, 9.93], [4.75, 14.12, 10.29], [4.75, 9.47, 10.29], [0.64, 7.86, 10.46], [3.05, 14.29, 10.61], [3.05, 9.29, 10.61], [0.65, 13.22, 11.59], [0.65, 10.37, 11.59], [3.06, 11.79, 11.71], [2.36, 13.39, 11.93], [2.36, 10.2, 11.93], [4.72, 11.79, 12.23], [4.81, 7.86, 13.41], [2.67, 9.5, 13.41], [2.67, 14.09, 13.41], [4.72, 11.79, 14.59], [2.35, 10.19, 14.9], [2.35, 13.39, 14.9], [3.05, 11.79, 15.11], [0.65, 10.36, 15.24], [0.65, 13.23, 15.24], [3.05, 9.29, 16.22], [3.05, 14.3, 16.22], [0.65, 7.86, 16.34], [4.75, 9.46, 16.56], [4.75, 14.13, 16.56], [2.31, 7.86, 16.87], [2.4, 11.79, 18.05], [0.27, 13.43, 18.05], [0.27, 10.16, 18.05], [2.31, 7.86, 19.22], [4.73, 14.13, 19.54], [4.74, 9.46, 19.52], [0.65, 7.87, 19.74], [3.04, 14.32, 19.93], [3.03, 9.32, 19.84], [0.59, 13.23, 20.86], [0.6, 10.38, 20.82], [2.98, 11.81, 20.95], [2.28, 13.42, 21.24], [2.29, 10.2, 21.14], [4.64, 11.8, 21.47], [4.71, 7.94, 22.73], [2.56, 9.43, 22.63], [2.44, 14.11, 22.78], [4.41, 11.6, 23.78], [1.89, 10.32, 23.86], [2.0, 13.35, 24.2], [2.74, 11.74, 24.22], [0.31, 10.12, 24.25], [0.31, 12.98, 24.54], [1.68, 8.73, 46.75], [3.69, 0.87, 46.75], [1.21, 11.53, 45.95], [4.16, 3.67, 45.95], [2.37, 10.1, 45.81], [3.0, 2.24, 45.81], [0.34, 0.04, 45.71], [0.22, 7.9, 45.71], [1.81, 14.48, 45.85], [3.56, 6.61, 45.85], [4.19, 9.67, 45.4], [1.17, 1.81, 45.39], [1.88, 4.27, 44.87], [3.48, 12.13, 44.87], [2.58, 13.81, 44.4], [2.78, 5.94, 44.4], [4.21, 14.79, 44.25], [1.15, 6.93, 44.25], [3.64, 1.95, 44.06], [1.73, 9.81, 44.06], [0.38, 3.34, 44.12], [0.18, 11.21, 44.12], [1.1, 12.77, 43.47], [4.27, 4.91, 43.46], [3.57, 7.42, 43.17], [1.79, 15.29, 43.17], [1.07, 2.56, 42.62], [4.3, 10.42, 42.62], [2.66, 1.32, 42.4], [2.71, 9.18, 42.4], [0.33, 6.73, 42.31], [0.23, 14.6, 42.31], [1.87, 5.44, 42.25], [3.5, 13.3, 42.25], [1.06, 8.25, 41.69], [4.3, 0.39, 41.68], [1.92, 10.87, 41.35], [3.45, 3.01, 41.35], [1.12, 13.72, 40.82], [4.24, 5.86, 40.82], [2.67, 12.39, 40.75], [2.7, 4.53, 40.75], [0.29, 2.08, 40.64], [0.27, 9.95, 40.64], [1.9, 0.88, 40.53], [3.46, 8.74, 40.53], [4.27, 11.75, 39.95], [1.1, 3.89, 39.95], [1.83, 6.4, 39.56], [3.53, 14.26, 39.56], [2.69, 0.2, 39.05], [2.68, 8.07, 39.05], [4.27, 1.27, 38.93], [1.09, 9.13, 38.93], [3.5, 4.33, 38.85], [1.87, 12.19, 38.85], [0.28, 5.39, 38.73], [0.28, 13.25, 38.73], [1.13, 14.93, 38.22], [4.23, 7.06, 38.21], [3.5, 9.57, 37.83], [1.86, 1.71, 37.83], [1.06, 4.71, 37.25], [4.31, 12.58, 37.25], [2.68, 3.51, 37.14], [2.69, 11.37, 37.14], [0.29, 8.93, 37.03], [0.27, 1.07, 37.03], [1.83, 7.59, 36.96], [3.53, 15.46, 36.96], [1.05, 10.44, 36.41], [4.31, 2.57, 36.41], [1.91, 13.06, 36.07], [3.45, 5.2, 36.06], [1.12, 0.18, 35.51], [4.24, 8.05, 35.52], [2.67, 14.57, 35.45], [2.7, 6.71, 35.45], [0.29, 4.27, 35.34], [0.27, 12.13, 35.34], [1.9, 3.06, 35.22], [3.46, 10.93, 35.22], [4.27, 13.93, 34.65], [1.1, 6.07, 34.65], [1.83, 8.58, 34.26], [3.53, 0.71, 34.26], [2.69, 2.39, 33.75], [2.68, 10.25, 33.74], [4.27, 3.45, 33.63], [1.09, 11.31, 33.63], [3.5, 6.51, 33.54], [1.87, 14.37, 33.54], [0.28, 7.57, 33.43], [0.28, 15.44, 33.43], [1.13, 1.38, 32.91], [4.23, 9.24, 32.91], [3.5, 11.75, 32.52], [1.86, 3.89, 32.53], [1.06, 6.89, 31.95], [4.31, 14.76, 31.95], [2.68, 5.69, 31.83], [2.69, 13.55, 31.84], [0.29, 11.11, 31.73], [0.27, 3.25, 31.73], [1.83, 9.77, 31.66], [3.53, 1.92, 31.66], [1.08, 12.6, 31.08], [4.29, 4.74, 31.07], [1.87, 15.23, 30.75], [3.5, 7.37, 30.75], [1.06, 2.34, 30.22], [4.3, 10.21, 30.22], [2.58, 1.07, 30.18], [2.79, 8.94, 30.19], [0.29, 6.45, 29.97], [0.27, 14.32, 29.98], [1.83, 5.15, 30.0], [3.53, 13.02, 29.98], [4.06, 0.3, 29.19], [1.3, 8.17, 29.23], [1.91, 10.64, 29.12], [3.47, 2.78, 29.13], [2.57, 4.4, 28.52], [2.82, 12.24, 28.5], [3.89, 5.84, 28.22], [1.47, 13.68, 28.21], [3.73, 8.73, 28.2], [1.64, 0.88, 28.2], [0.58, 9.65, 27.93], [4.81, 1.83, 27.92], [1.15, 3.48, 27.55], [4.25, 11.33, 27.53], [3.83, 13.68, 27.35], [1.49, 5.86, 27.4], [1.31, 8.71, 26.6], [4.09, 0.91, 26.58], [2.71, 7.37, 27.16], [2.71, 15.28, 27.17], [0.54, 12.92, 26.55], [0.05, 5.06, 26.52], [1.69, 11.48, 26.81], [3.71, 3.63, 26.85], [2.03, 14.23, 25.61], [3.35, 6.23, 25.52]], "largest_force_eV_per_A": 0.055}, "notes_on_the_results": {"warnings": ["The joined cell has rearranged, moving an atom of O in MgNb₂O₆ by 1.2 Å, and another search could end elsewhere."]}, "run_times": ["structure search with the learned potential PET-MAD and D3 (264 atoms): 665 s on 16 vCPUs (Intel Xeon).", "r²SCAN+rVV10 potentials and edges of a bulk crystal in our DFT code, 2 runs (15 to 36 atoms): 7 to 15 s each on 16 vCPUs (AMD EPYC, Intel Xeon).", "HSE06 band edges of a bulk crystal in our DFT code (15 atoms): 12 s on 16 vCPUs (AMD EPYC).", "HSE06 band edges of a bulk crystal in our DFT code (36 atoms): 15 s on 60 vCPUs (AMD EPYC).", "r²SCAN+rVV10 relaxation of a slab in our DFT code, 3 runs (120 to 264 atoms): 151 to 1,274 s each on 16 vCPUs (AMD EPYC).", "r²SCAN+rVV10 single point of a slab in our DFT code, 3 runs (120 to 264 atoms): 56 to 320 s each on 16 vCPUs (AMD EPYC)."]}